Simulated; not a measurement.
{"material": "perovskite CaTiO₃ with 3 Sn for Ti in 8 formula units, with its cations in a quasi-random order, stress-free", "wanted": "its energy against competing phases", "series": ["perovskite ATiO₃ with 3 Sn for Ti in 8 formula units, with its cations in a quasi-random order, stress-free: A changes", "perovskite CaTiO₃ with 3 M for Ti in 8 formula units, with its cations in a quasi-random order, stress-free: M changes", "perovskite CaTiO₃ with n times 1 Sn for Ti, with its cations in a quasi-random order, stress-free: the share changes"], "method": "Plane-wave PAW DFT in VASP 6.6.1 (a patched build, r10), at 0 K and without spin, in a neutral periodic cell, Ca₈Ti₅Sn₃O₂₄. It has a cutoff of 600 eV, mostly the GW potentials, a correction for Pulay stress, and 8 k-points, moved a quarter of a step off Γ. Its cations' order is the one in that cell whose pair correlations are nearest to a random alloy's. The learned potential PET-MAD searched for distortions from 34 shaken starts, and PBEsol relaxed its lowest 3 minima and went on from the lowest. As the cell repeats, its added Sn atoms form endless sheets of sites under 4 Å apart. Each functional relaxed the atoms and the lattice itself, and went on downhill wherever a vibration at Γ was unstable, alone or with a strain, whose stiffness was taken from the learned potential. So only distortions with this cell's period were tried. Each other phase has its own search and relaxations, in a cell and on a k-mesh of its own. HSE06's energies are for the r²SCAN+rVV10 structures, as PBEsol's on a fine k-mesh plus the hybrid's change from it on a coarse one.", "definitions": "A formula unit is that of the undoped host, CaTiO₃, with its share of any added or missing atoms. Energies have no zero-point or thermal part, and no surfaces. A cell's framework is the bonds of the cations on Ti's sites, up to 1.3 times each one's mean length. The cell counts as its phase while it keeps most of the ideal framework's bonds, gains few others, and keeps roughly its shape, so it may be tilted, distorted, or rebuilt around a dopant. Coordinations are Hoppe's effective ones. Other compounds of these elements, which weren't tried, may lie lower.", "known_errors": ["These energies have no check against measurements for such oxides.", "In four cases, finer k-meshes moved these energies by up to 1.5 meV per formula unit (6% of that difference), and HSE06's by up to 4 meV (1% of that one).", "A doped cell is one arrangement, and not an average over them. So the arrangement, and the cell's shape, can decide the sign of a change, and of a trend with the share.", "The learned potential slightly favours polar forms. Of the first 135 cells that were searched again from another seed, two ended lower, by 1 and 4 meV per formula unit. "], "a_formula_unit_could_split_into": {"perovskite CaTiO₃": 0.625, "perovskite CaSnO₃": 0.375}, "its energy over the compounds into which it could split, in meV per formula unit": {"r²SCAN+rVV10": 38.9, "PBEsol": 39.8, "LDA": 41.3, "HSE06": 38.3, "methods_agree_on_the_sign": "yes"}, "each_phase_in_r²SCAN+rVV10": {"perovskite": {"space_group": "P1", "a_b_c_A": [3.866, 3.852, 3.87], "volume_per_formula_unit_A3": 57.62, "mean_bond_A_and_coordination": {"Ca": [2.449, 7.2], "Sn": [2.044, 6.0], "Ti": [1.958, 5.8]}, "framework's_bonds": {"ideal": 48, "lost": 0, "new": 0}, "largest_shift_from_an_ideal_site_A": 0.65, "HSE06_gap_eV": 4.16}, "perovskite CaTiO₃": {"space_group": "Pnma", "a_b_c_A": [3.813, 3.813, 3.802], "volume_per_formula_unit_A3": 55.25, "mean_bond_A_and_coordination": {"Ca": [2.462, 7.7], "Ti": [1.953, 6.0]}, "framework's_bonds": {"ideal": 24, "lost": 0, "new": 0}, "largest_shift_from_an_ideal_site_A": 0.44, "HSE06_gap_eV": 3.97}, "perovskite CaSnO₃": {"space_group": "Pnma", "a_b_c_A": [3.949, 3.949, 3.936], "volume_per_formula_unit_A3": 61.37, "mean_bond_A_and_coordination": {"Ca": [2.429, 6.5], "Sn": [2.062, 6.0]}, "framework's_bonds": {"ideal": 24, "lost": 0, "new": 0}, "largest_shift_from_an_ideal_site_A": 0.62, "HSE06_gap_eV": 4.28}}, "run_times": ["a search with the learned potential PET-MAD, 3 runs (20 to 40 atoms): 67 to 241 s each on 16 vCPUs (AMD EPYC).", "PBEsol relaxation in VASP, 4 runs (40 atoms): 205 to 407 s each on 32 vCPUs (AMD EPYC, Intel Xeon).", "PBEsol forces on displaced atoms in VASP, 13 runs (40 atoms): 1,592 to 2,859 s each on 32 vCPUs (AMD EPYC, Intel Xeon).", "r²SCAN+rVV10 relaxation in VASP (40 atoms): 837 s on 32 vCPUs (AMD EPYC).", "PBEsol permittivity and Born charges by perturbation theory in VASP, 2 runs (40 atoms): 2,040 to 4,141 s each on 32 vCPUs (AMD EPYC).", "r²SCAN+rVV10 forces on displaced atoms in VASP, 8 runs (40 atoms): 655 to 1,562 s each on 32 vCPUs (AMD EPYC, Intel Xeon).", "r²SCAN+rVV10 relaxation under constant forces in VASP, 6 runs (40 atoms): 1,314 to 2,161 s each on 32 vCPUs (AMD EPYC, Intel Xeon).", "r²SCAN+rVV10 levels on a fine mesh in VASP (40 atoms): 1,175 s on 32 vCPUs (AMD EPYC).", "PBEsol relaxation under constant forces in VASP, 2 runs (40 atoms): 518 to 774 s each on 32 vCPUs (AMD EPYC, Intel Xeon).", "PBEsol levels on a fine mesh in VASP, 2 runs (40 atoms): 620 to 810 s each on 32 vCPUs (AMD EPYC, Intel Xeon).", "LDA relaxation in VASP (40 atoms): 765 s on 32 vCPUs (AMD EPYC).", "LDA forces on displaced atoms in VASP, 3 runs (40 atoms): 1,108 to 1,763 s each on 32 vCPUs (AMD EPYC).", "LDA permittivity and Born charges by perturbation theory in VASP (40 atoms): 1,820 s on 32 vCPUs (AMD EPYC).", "LDA relaxation under constant forces in VASP, 2 runs (40 atoms): 289 to 967 s each on 32 vCPUs (AMD EPYC, Intel Xeon).", "LDA levels on a fine mesh in VASP (40 atoms): 295 s on 32 vCPUs (AMD EPYC).", "HSE06 single point in VASP, 3 runs (20 to 40 atoms): 344 to 1,116 s each on 32 vCPUs (AMD EPYC, Intel Xeon).", "dielectric-dependent hybrid single point in VASP (40 atoms): 1,061 s on 32 vCPUs (AMD EPYC).", "PBEsol relaxation in VASP, 4 runs (20 atoms): 103 to 178 s each on 16 vCPUs (AMD EPYC, Intel Xeon).", "PBEsol forces on displaced atoms in VASP, 4 runs (20 atoms): 582 to 704 s each on 16 vCPUs (AMD EPYC, Intel Xeon).", "r²SCAN+rVV10 relaxation in VASP, 2 runs (20 atoms): 630 to 691 s each on 16 vCPUs (AMD EPYC).", "PBEsol permittivity and Born charges by perturbation theory in VASP, 2 runs (20 atoms): 832 to 872 s each on 16 vCPUs (AMD EPYC).", "r²SCAN+rVV10 forces on displaced atoms in VASP, 5 runs (20 atoms): 498 to 1,066 s each on 16 vCPUs (AMD EPYC, Intel Xeon).", "LDA relaxation in VASP, 2 runs (20 atoms): 141 to 183 s each on 16 vCPUs (AMD EPYC, Intel Xeon).", "LDA forces on displaced atoms in VASP, 3 runs (20 atoms): 151 to 623 s each on 16 vCPUs (AMD EPYC).", "PBEsol levels on a fine mesh in VASP, 2 runs (20 atoms): 107 to 136 s each on 16 vCPUs (Intel Xeon)."]}